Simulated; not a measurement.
{"series": "Wet etching by OH⁻, with 3 further water molecules: SiF₃ bound to N", "what_changes": "the group that leaves", "about": "These values are gathered from the members' own records, and the series may have further members that aren't given here. A pair of members is compared in the methods that have both. The methods disagree on it if two put it in opposite orders, each by more than any stated margin, and it's otherwise too close to tell if one is within that margin. Signs are counted likewise. A percentage is null where the mean size is within the margin. Agreement between methods doesn't show that they're right.", "quantities": [{"quantity": "the free-energy barrier at 25 °C, in kJ/mol, as the largest rise from the separate reactants, their complex or an intermediate", "methods_and_checks": ["Each cluster is a free molecule, whose name gives the bond that breaks after a dash, or as atoms 1 and 2 of its SMILES, and one step's rate isn't a film's etch rate. The functionals' values are def2-TZVPD single points by PySCF 2.15.1, in SMD water unless another continuum is named, on B3LYP-D4's structures, which a learned potential proposed, and with B3LYP-D4's vibrations. Any CCSD(T) is Psi4 1.11's DLPNO, with MP2's correction to the basis limit and ωB97M-V's solvation. The separate reactants are the cluster alone, and the etchant with its waters, each at 1 mol/L but for water, which is pure. Every method's barrier is along the path whose top is the lowest found by ωB97M-V, though it may start from a minimum beside that path, and every method's highest free energy is on that same path, which needn't be the lowest by the other methods. These calculations missed their check against measurements. ωB97M-V's barriers are 13 kJ/mol (17%) off on average for molecules in water, and order 49 of 53 clearly different pairs rightly, but its differences are about as far off as the measured ones are large. Against films' etch rates it's 27 kJ/mol (30%) off for Si, Ge and their compounds, and 44 (54%) too low for metals' oxides. It orders only 24 of 35 clear pairs of films rightly, and wrongly makes nitride faster than silica in dilute HF, and Ge slower than Si in H₂O₂.", "Water's own path also runs in such a bath, so a barrier above water's doesn't mean that this etchant slows the step."], "members": [{"member": "SiF₃–NH₂", "note": "Associative.", "ωB97M-V": 39.6, "PBE0-D3(BJ)": 40.9, "r²SCAN-D4": 34.7, "LC-ωPBE-D3(BJ)": 45.9, "CCSD(T)": 43.1, "ωB97M-V in C-PCM": 38.0}, {"member": "SiF₃–NHSiH₃", "note": "Associative.", "ωB97M-V": 64.4, "PBE0-D3(BJ)": 54.5, "r²SCAN-D4": 49.5, "LC-ωPBE-D3(BJ)": 58.1, "CCSD(T)": 66.5, "ωB97M-V in C-PCM": 61.2}, {"member": "SiF₃–N(SiH₃)₂", "note": "Associative.", "ωB97M-V": 85.3, "PBE0-D3(BJ)": 82.1, "r²SCAN-D4": 71.2, "LC-ωPBE-D3(BJ)": 79.2, "CCSD(T)": 93.8, "ωB97M-V in C-PCM": 84.9}, {"member": "SiF₃–NHSi(NH₂)₃", "note": "Associative.", "ωB97M-V": 63.6, "PBE0-D3(BJ)": 53.1, "r²SCAN-D4": 49.0, "LC-ωPBE-D3(BJ)": 57.7, "ωB97M-V in C-PCM": 61.1}, {"member": "SiF₃–NHSi(OH)₃", "note": "Associative.", "ωB97M-V": 65.8, "PBE0-D3(BJ)": 61.2, "r²SCAN-D4": 56.1, "LC-ωPBE-D3(BJ)": 61.3, "ωB97M-V in C-PCM": 65.1}, {"member": "SiF₃–NHSiF₃", "note": "Associative.", "ωB97M-V": 84.7, "PBE0-D3(BJ)": 80.5, "r²SCAN-D4": 71.5, "LC-ωPBE-D3(BJ)": 80.3, "ωB97M-V in C-PCM": 84.6}, {"member": "SiF₃–NHSi(CH₃)₃", "note": "Associative. Its record lists a doubt.", "ωB97M-V": 52.3, "PBE0-D3(BJ)": 42.2, "r²SCAN-D4": 39.6, "LC-ωPBE-D3(BJ)": 45.2, "ωB97M-V in C-PCM": 53.1}, {"member": "SiF₃–NHCH₃", "note": "Associative.", "ωB97M-V": 40.5, "PBE0-D3(BJ)": 41.4, "r²SCAN-D4": 33.4, "LC-ωPBE-D3(BJ)": 45.7, "CCSD(T)": 44.0, "ωB97M-V in C-PCM": 42.8}, {"member": "SiF₃–N(CH₃)₂", "note": "Associative.", "ωB97M-V": 42.6, "PBE0-D3(BJ)": 48.5, "r²SCAN-D4": 40.7, "LC-ωPBE-D3(BJ)": 49.0, "CCSD(T)": 49.3, "ωB97M-V in C-PCM": 46.7}, {"member": "SiF₃–N(CH₃)SiH₃", "note": "Associative.", "ωB97M-V": 49.0, "PBE0-D3(BJ)": 42.0, "r²SCAN-D4": 35.4, "LC-ωPBE-D3(BJ)": 43.1, "CCSD(T)": 48.8, "ωB97M-V in C-PCM": 45.7}, {"member": "SiF₃–NHBH₂", "note": "Associative.", "ωB97M-V": 98.8, "PBE0-D3(BJ)": 88.9, "r²SCAN-D4": 83.5, "LC-ωPBE-D3(BJ)": 93.6, "CCSD(T)": 100.4, "ωB97M-V in C-PCM": 98.4}], "agreement": {"margin": 4.0, "all methods": {"on_each_member's_sign": {"agree": 11, "disagree": 0}, "on_each_pair's_order": {"agree": 41, "disagree": 2, "too_close_to_tell": 12}}, "PBE0-D3(BJ) against ωB97M-V": {"on_each_member's_sign": {"agree": 11, "disagree": 0}, "on_each_pair's_order": {"agree": 41, "disagree": 2, "too_close_to_tell": 12}, "mean_difference": -4.66, "mean_absolute_difference_as_percent_of_the_mean_size": 9.8, "mean_absolute_difference_in_changes_between_members_as_percent_of_their_mean_size": 27.2}, "r²SCAN-D4 against ωB97M-V": {"on_each_member's_sign": {"agree": 11, "disagree": 0}, "on_each_pair's_order": {"agree": 43, "disagree": 1, "too_close_to_tell": 11}, "mean_difference": -11.1, "mean_absolute_difference_as_percent_of_the_mean_size": 17.8, "mean_absolute_difference_in_changes_between_members_as_percent_of_their_mean_size": 21.5}, "LC-ωPBE-D3(BJ) against ωB97M-V": {"on_each_member's_sign": {"agree": 11, "disagree": 0}, "on_each_pair's_order": {"agree": 41, "disagree": 1, "too_close_to_tell": 13}, "mean_difference": -2.5, "mean_absolute_difference_as_percent_of_the_mean_size": 9.2, "mean_absolute_difference_in_changes_between_members_as_percent_of_their_mean_size": 24.1}, "ωB97M-V in C-PCM against ωB97M-V": {"on_each_member's_sign": {"agree": 11, "disagree": 0}, "on_each_pair's_order": {"agree": 45, "disagree": 0, "too_close_to_tell": 10}, "mean_difference": -0.455, "mean_absolute_difference_as_percent_of_the_mean_size": 2.8, "mean_absolute_difference_in_changes_between_members_as_percent_of_their_mean_size": 11.2}, "CCSD(T) against ωB97M-V": {"on_each_member's_sign": {"agree": 7, "disagree": 0}, "on_each_pair's_order": {"agree": 17, "disagree": 0, "too_close_to_tell": 4}, "mean_difference": 3.67, "mean_absolute_difference_as_percent_of_the_mean_size": 6.2, "mean_absolute_difference_in_changes_between_members_as_percent_of_their_mean_size": 13.0}}}, {"quantity": "the path's highest free energy above the separate reactants at 25 °C, in kJ/mol", "methods_and_checks": ["Each cluster is a free molecule, whose name gives the bond that breaks after a dash, or as atoms 1 and 2 of its SMILES, and one step's rate isn't a film's etch rate. The functionals' values are def2-TZVPD single points by PySCF 2.15.1, in SMD water unless another continuum is named, on B3LYP-D4's structures, which a learned potential proposed, and with B3LYP-D4's vibrations. Any CCSD(T) is Psi4 1.11's DLPNO, with MP2's correction to the basis limit and ωB97M-V's solvation. The separate reactants are the cluster alone, and the etchant with its waters, each at 1 mol/L but for water, which is pure. Every method's barrier is along the path whose top is the lowest found by ωB97M-V, though it may start from a minimum beside that path, and every method's highest free energy is on that same path, which needn't be the lowest by the other methods. These calculations missed their check against measurements. ωB97M-V's barriers are 13 kJ/mol (17%) off on average for molecules in water, and order 49 of 53 clearly different pairs rightly, but its differences are about as far off as the measured ones are large. Against films' etch rates it's 27 kJ/mol (30%) off for Si, Ge and their compounds, and 44 (54%) too low for metals' oxides. It orders only 24 of 35 clear pairs of films rightly, and wrongly makes nitride faster than silica in dilute HF, and Ge slower than Si in H₂O₂.", "Water's own path also runs in such a bath, so a barrier above water's doesn't mean that this etchant slows the step."], "members": [{"member": "SiF₃–NH₂", "ωB97M-V": 39.6, "PBE0-D3(BJ)": 40.9, "r²SCAN-D4": 34.7, "LC-ωPBE-D3(BJ)": 45.9, "CCSD(T)": 43.1, "ωB97M-V in C-PCM": 35.8}, {"member": "SiF₃–NHSiH₃", "ωB97M-V": 34.0, "PBE0-D3(BJ)": 36.1, "r²SCAN-D4": 29.0, "LC-ωPBE-D3(BJ)": 41.0, "CCSD(T)": 37.4, "ωB97M-V in C-PCM": 27.2}, {"member": "SiF₃–N(SiH₃)₂", "ωB97M-V": 33.8, "PBE0-D3(BJ)": 35.5, "r²SCAN-D4": 31.9, "LC-ωPBE-D3(BJ)": 36.1, "CCSD(T)": 37.8, "ωB97M-V in C-PCM": 42.4}, {"member": "SiF₃–NHSi(NH₂)₃", "ωB97M-V": 32.9, "PBE0-D3(BJ)": 35.9, "r²SCAN-D4": 28.7, "LC-ωPBE-D3(BJ)": 40.1, "ωB97M-V in C-PCM": 32.3}, {"member": "SiF₃–NHSi(OH)₃", "ωB97M-V": -6.7, "PBE0-D3(BJ)": -5.2, "r²SCAN-D4": -10.4, "LC-ωPBE-D3(BJ)": -1.2, "ωB97M-V in C-PCM": -10.0}, {"member": "SiF₃–NHSiF₃", "ωB97M-V": 3.1, "PBE0-D3(BJ)": 0.6, "r²SCAN-D4": -6.5, "LC-ωPBE-D3(BJ)": 5.8, "ωB97M-V in C-PCM": -6.5}, {"member": "SiF₃–NHSi(CH₃)₃", "ωB97M-V": 31.6, "PBE0-D3(BJ)": 35.8, "r²SCAN-D4": 28.8, "LC-ωPBE-D3(BJ)": 37.7, "ωB97M-V in C-PCM": 31.0}, {"member": "SiF₃–NHCH₃", "ωB97M-V": 37.5, "PBE0-D3(BJ)": 41.4, "r²SCAN-D4": 33.4, "LC-ωPBE-D3(BJ)": 45.7, "CCSD(T)": 41.8, "ωB97M-V in C-PCM": 34.7}, {"member": "SiF₃–N(CH₃)₂", "ωB97M-V": 42.6, "PBE0-D3(BJ)": 48.5, "r²SCAN-D4": 40.7, "LC-ωPBE-D3(BJ)": 49.0, "CCSD(T)": 49.3, "ωB97M-V in C-PCM": 46.7}, {"member": "SiF₃–N(CH₃)SiH₃", "ωB97M-V": 36.5, "PBE0-D3(BJ)": 42.0, "r²SCAN-D4": 35.4, "LC-ωPBE-D3(BJ)": 42.4, "CCSD(T)": 43.5, "ωB97M-V in C-PCM": 39.7}, {"member": "SiF₃–NHBH₂", "ωB97M-V": 35.2, "PBE0-D3(BJ)": 38.3, "r²SCAN-D4": 31.6, "LC-ωPBE-D3(BJ)": 43.3, "CCSD(T)": 38.6, "ωB97M-V in C-PCM": 27.8}], "agreement": {"margin": 4.0, "all methods": {"on_each_member's_sign": {"agree": 9, "disagree": 1, "too_close_to_tell": 1}, "on_each_pair's_order": {"agree": 27, "disagree": 4, "too_close_to_tell": 24}}, "PBE0-D3(BJ) against ωB97M-V": {"on_each_member's_sign": {"agree": 10, "disagree": 0, "too_close_to_tell": 1}, "on_each_pair's_order": {"agree": 33, "disagree": 0, "too_close_to_tell": 22}, "mean_difference": 2.7, "mean_absolute_difference_as_percent_of_the_mean_size": 10.4, "mean_absolute_difference_in_changes_between_members_as_percent_of_their_mean_size": 17.3}, "r²SCAN-D4 against ωB97M-V": {"on_each_member's_sign": {"agree": 10, "disagree": 0, "too_close_to_tell": 1}, "on_each_pair's_order": {"agree": 31, "disagree": 0, "too_close_to_tell": 24}, "mean_difference": -3.89, "mean_absolute_difference_as_percent_of_the_mean_size": 12.8, "mean_absolute_difference_in_changes_between_members_as_percent_of_their_mean_size": 16.0}, "LC-ωPBE-D3(BJ) against ωB97M-V": {"on_each_member's_sign": {"agree": 9, "disagree": 0, "too_close_to_tell": 2}, "on_each_pair's_order": {"agree": 32, "disagree": 0, "too_close_to_tell": 23}, "mean_difference": 5.97, "mean_absolute_difference_as_percent_of_the_mean_size": 19.7, "mean_absolute_difference_in_changes_between_members_as_percent_of_their_mean_size": 14.0}, "ωB97M-V in C-PCM against ωB97M-V": {"on_each_member's_sign": {"agree": 10, "disagree": 0, "too_close_to_tell": 1}, "on_each_pair's_order": {"agree": 29, "disagree": 1, "too_close_to_tell": 25}, "mean_difference": -1.73, "mean_absolute_difference_as_percent_of_the_mean_size": 15.2, "mean_absolute_difference_in_changes_between_members_as_percent_of_their_mean_size": 42.0}, "CCSD(T) against ωB97M-V": {"on_each_member's_sign": {"agree": 7, "disagree": 0}, "on_each_pair's_order": {"agree": 8, "disagree": 0, "too_close_to_tell": 13}, "mean_difference": 4.61, "mean_absolute_difference_as_percent_of_the_mean_size": 12.5, "mean_absolute_difference_in_changes_between_members_as_percent_of_their_mean_size": null}}}]}